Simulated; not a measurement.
{"formula": "FrK3Te2", "space_group": "Pmc2_1", "property": "orbital make-up of the electronic states", "method": {"name": "r²SCAN+rVV10, with Löwdin's projections of the states", "program": "our DFT code", "known_error": "In our tests on 61 crystals, our DFT code and VASP agreed within 0.05 eV on a centre and 1 point on a share nine times in ten, but another choice of orbitals often changes a share by 10 to 60% of itself, and typically moves a centre by 0.1 eV, or by 0.3 for an early metal's d and 0.7 for a metal's p."}, "notes": ["Our DFT code projects the states on free atoms' orbitals, made orthogonal by Löwdin's method, and our own script averages over energy, so counts and shares are approximate.", "A shell's centre is the mean energy of the middle 80% of its filled states, over all its element's atoms, and its marks are the means around their 10% and 90% points. Its count includes its share of the bonds, so a formally empty shell has one too.", "Energies are from the valence-band top, and states are counted down to −17 eV. A shell may have gaps between its marks, so its centre is a mean and needn't be a level. Weight in a distant band can pull a mark far out, and the centre too.", "The shares of the highest filled and the lowest empty state are means over any states that are degenerate with them. Those within 0.3 eV can differ, since a flatter band nearby can outweigh that state.", "These states are calculated without spin–orbit coupling, which would split Te 5p.", "The remaining notes are on the crystal's structure and ground state.", "Nearly all the compounds of Fr from which the hull is built are copies of like elements' compounds, so a missing competing phase is likelier than usual.", "The gap in r²SCAN+rVV10 is typically 20 to 30% too narrow, by our tests.", "With spin–orbit coupling a gap in r²SCAN+rVV10 is usually too narrow, so it needn't be nearer the real one than the gap without."], "caution": "Some of these results are doubtful; see the notes after them.", "values": {"filled_shells": {"K 3p": {"electrons_per_atom": 6.0, "centre_eV": -13.73, "lower_mark_eV": -14.0, "upper_mark_eV": -13.4}, "Te 5s": {"electrons_per_atom": 1.8, "centre_eV": -8.95, "lower_mark_eV": -9.1, "upper_mark_eV": -8.4}, "Te 5p": {"electrons_per_atom": 5.3, "centre_eV": -0.4, "lower_mark_eV": -0.9, "upper_mark_eV": -0.1}}, "shares_within_0.3_eV_of_the_valence_band_top_percent": {"Te 5p": 95, "the rest": 5}, "shares_within_0.3_eV_of_the_conduction_band_bottom_percent": {"Te 5s": 20, "Te 5p": 5, "the rest": 75}, "shares_of_the_highest_filled_state_percent": {"Te 5p": 96, "the rest": 4}, "shares_of_the_lowest_empty_state_percent": {"Te 5s": 22, "the rest": 77}}, "structure": {"cell": {"a": 5.566, "b": 10.37, "c": 8.977}, "sites": [["Fr", "2a", 0, 0.0588, 0], ["K", "2a", 0, 0.3286, 0.3714], ["K", "2b", 0.5, 0.1763, 0.6748], ["K", "2b", 0.5, 0.4334, 0.0426], ["Te", "2a", 0, 0.3625, 0.7558], ["Te", "2b", 0.5, 0.1537, 0.2834]], "relaxed_in": "r²SCAN+rVV10", "starting_structure": "a guess, made by putting other elements into another crystal's structure, with its cell estimated from like compounds, by learned potentials and a fit to DFT's volumes"}, "ground_state": {"method": "r²SCAN+rVV10", "program": "our DFT code", "energy_above_hull_meV_per_atom": 12, "magnetic_order": "none"}, "notes_on_the_results": {"notes": ["The highest energy at which K 3p holds most of the states is −13.39 eV, and the next band begins 4.25 eV above that.", "The rest of the states lies in shells that aren't named, such as most elements' outer s, or in no orbital, as between the atoms. At the conduction-band bottom it is so large that the named shells are a poor description. Most metals' empty p shells aren't projected on, so their neighbours' counts and shares take in part of that weight."]}, "run_times": {"this_property": ["Our DFT code, r²SCAN+rVV10 single point with density of states (12 atoms, 45 k-points, 420-point k-mesh for the density of states): 79 s on 16 vCPUs (AMD EPYC)."]}}